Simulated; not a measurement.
{"formula": "Pd4GeAs", "space_group": "Pnma", "property": "orbital make-up of the electronic states", "method": {"name": "r²SCAN, with Löwdin's projections of the states", "program": "our DFT code", "known_error": "In our tests on 61 crystals, our DFT code and VASP agreed within 0.05 eV on a centre and 1 point on a share nine times in ten, but another choice of orbitals often changes a share by 10 to 60% of itself, and typically moves a centre by 0.1 eV, or by 0.3 for an early metal's d and 0.7 for a metal's p."}, "notes": ["Our DFT code projects the states on free atoms' orbitals, made orthogonal by Löwdin's method, and our own script averages over energy, so counts and shares are approximate.", "A shell's centre is the mean energy of the middle 80% of its filled states, over all its element's atoms, and its marks are the means around their 10% and 90% points. Its count includes its share of the bonds, so a formally empty shell has one too.", "Energies are from the Fermi level, and states are counted down to −12 eV, or −17 for Ge 4s, Ge 4p, As 4s and As 4p. A shell may have gaps between its marks, so its centre is a mean and needn't be a level. Weight in a distant band can pull a mark far out, and the centre too.", "Densities of states are of both spins, and are converged to about 5%, except beside narrow peaks and in dips. Those at the Fermi level are averaged over about 0.1 eV, so beside a steep edge they take in its tail.", "The rest of the states lies in shells that aren't named, such as most elements' outer s, or in no orbital, as between the atoms. Most metals' empty p shells aren't projected on, so their neighbours' counts and shares take in part of that weight."], "caution": "The crystal's structure or ground state is in some doubt; see the notes after the results.", "structure": {"cell": {"a": 6.619, "b": 3.554, "c": 15.66}, "sites": [["Pd", "4c", 0.0133, 0.25, 0.0708], ["Pd", "4c", 0.0698, 0.25, 0.788], ["Pd", "4c", 0.1037, 0.25, 0.3415], ["Pd", "4c", 0.1371, 0.25, 0.5495], ["Ge", "4c", 0.2552, 0.25, 0.9409], ["As", "4c", 0.2415, 0.25, 0.1924]], "relaxed_in": "r²SCAN", "starting_structure": "a guess, made by putting other elements into another crystal's structure, and relaxing or resizing it with learned potentials"}, "values": {"filled_shells": {"Pd 4d": {"electrons_per_atom": 9.2, "centre_eV": -3.55, "lower_mark_eV": -5.7, "upper_mark_eV": -1.9}, "Ge 4s": {"electrons_per_atom": 1.4, "centre_eV": -9.9, "lower_mark_eV": -11.1, "upper_mark_eV": -2.9}, "Ge 4p": {"electrons_per_atom": 2.7, "centre_eV": -4.66, "lower_mark_eV": -6.6, "upper_mark_eV": -1.1}, "As 4s": {"electrons_per_atom": 1.7, "centre_eV": -11.9, "lower_mark_eV": -13.1, "upper_mark_eV": -3.8}, "As 4p": {"electrons_per_atom": 3.4, "centre_eV": -4.7, "lower_mark_eV": -6.7, "upper_mark_eV": -1.0}}, "states_at_the_fermi_level_per_eV_per_atom": 0.33, "mean_states_per_eV_per_atom_in_ranges_from_the_fermi_level": {"−1.5 to 0 eV": 0.34, "−0.3 to 0 eV": 0.25, "0 to 0.3 eV": 0.4, "0 to 1.5 eV": 0.38}, "shares_at_the_fermi_level_percent": {"Pd 4d": 47, "As 4p": 24, "Ge 4p": 13, "As 4s": 6, "Ge 4s": 2, "the rest": 9}, "states_at_the_fermi_level_per_eV_per_atom_of_its_element": {"Pd 4d": 0.23, "Ge 4s": 0.048, "Ge 4p": 0.25, "As 4s": 0.11, "As 4p": 0.47}}, "ground_state": {"method": "r²SCAN", "program": "our DFT code", "energy_above_hull_meV_per_atom": 0, "magnetic_order": "none"}, "notes_on_the_results": {"notes": ["Within 1.5 eV of the Fermi level the density of states, per eV and atom and averaged over about 0.1 eV, is highest (0.68) at the lower end of that range. Within 1.5 eV of the Fermi level it is lowest (0.23) at −0.30 eV.", "The remaining notes are on the crystal's structure and ground state.", "Learned potentials relaxed some other structures of this formula and put them higher, and DFT didn't calculate them, so one may still be lower."]}, "run_times": {"this_property": ["Our DFT code, r²SCAN single point with density of states (24 atoms, 180 k-points, 950-point k-mesh for the density of states): 3.1 min on 16 vCPUs (Intel Xeon)."]}}